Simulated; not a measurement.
{"formula": "FeSbO2At", "space_group": "P2_1/m", "property": "band gap", "method": {"name": "HSE06, without phonons or spin–orbit coupling, but for the values that name the coupling", "program": "dft", "known_error": "In our tests on 44 magnetic insulators of 3d metals, HSE06 missed the measured gap, mostly an edge of absorption, by 0.7 eV on average, and was usually too wide."}, "notes": ["Whether the gap is direct is judged in the zone of the magnetic cell, which is twice as large as the crystal's primitive cell and folds its bands.", "HSE06 can hold up moments and open a false gap in a compound that is really a metal, as many with one d electron or a mixed valence are.", "That is with the moments along c, and is only an estimate, since a magnet's band edges may be other states in the two methods.", "The remaining notes are on the crystal's structure and ground state.", "Nearly all the compounds of At from which the hull is built are copies of like elements' compounds, so a missing competing phase is likelier than usual.", "Spin–orbit coupling, left out unless a result names it, is strong in At. In our r²SCAN tests it raised four astatides' formation energies by 0.2 eV per At atom, lowered KAtF₄'s by as much, and narrowed the astatides' gaps by up to 0.9 eV.", "r²SCAN+rVV10 can choose the wrong magnetic order, or give one to a crystal that really has none."], "caution": "The crystal's structure or ground state is in some doubt; see the notes after the results.", "values": {"band_gap_eV": 1.69, "gap_type": "indirect", "least_direct_gap_eV": 1.85, "band_gap_with_spin_orbit_eV": 1.68}, "structure": {"cell": {"a": 6.84, "b": 4.148, "c": 7.73, "beta": 99.5}, "sites": [["Fe", "2e", 0.1326, 0.25, 0.0717], ["Sb", "2e", 0.6374, 0.25, 0.1533], ["O", "2e", 0.3947, 0.25, 0.9499], ["O", "2e", 0.8395, 0.25, -0.007], ["At", "2e", 0.2308, 0.25, 0.4176]], "relaxed_in": "r²SCAN+rVV10", "starting_structure": "a guess, made by putting other elements into another crystal's structure, with its cell estimated from like compounds, by learned potentials and a fit to DFT's volumes"}, "ground_state": {"method": "r²SCAN+rVV10", "program": "dft", "energy_above_hull_meV_per_atom": 201, "band_gap_eV": 0.18, "band_gap_with_spin_orbit_eV": 0.17, "magnetic_order": "antiferromagnetic"}, "notes_on_the_results": {"notes": ["The gap with spin–orbit coupling is HSE06's, less the 0.01 eV that the coupling takes from the gap in r²SCAN+rVV10 on this structure.", "The coupling changes the ground state's gap by at most a third, and on average narrows its direct gaps by under a third of the least one, so the bands are taken not to be inverted by it.", "The remaining notes are on the crystal's structure and ground state.", "The ground state's band edges weren't searched for again with spin–orbit coupling, so its gap with that may be too wide."]}, "run_times": {"this_property": ["HSE06 single point with band energies (20 atoms, 18 k-points, bands at 11 k-points, spin-polarised): 85 s on 16 vCPUs (AMD EPYC)."]}}